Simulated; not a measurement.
{"material": "Fm-3m TaC(100) on R3m InGaZnO₄(11-20)", "family": "metals on semiconductors and insulators", "design": {"substrate": "InGaZnO4", "film": "TaC", "fit": 1}, "method": "One abrupt interface between two stoichiometric slabs in vacuum, at 0 K, with the film strained to the substrate. Indices are on the axes of each space group's standard setting. Each crystal was relaxed beforehand in r²SCAN+rVV10 in VASP. The learned potential PET-MAD ranked its faces and endings, and with D3 chose the arrangement, and but for magnetic metals and some other magnets set the film's thinning and inner displacements and each slab's far face, which DFT holds as they are. r²SCAN+rVV10 in our DFT code (PAW, 480 eV, dipole correction) relaxed up to 6 Å on each side of the interface, and the same atoms of each slab alone, for up to three pairs of endings. The values are those of the pair with the highest work of separation less the cost of its two cuts, which is the potential's less what the bare slabs gain in DFT. Band edges are those of the unstrained bulk crystals in HSE06, plus any spin–orbit shift from r²SCAN in VASP, lined up by the atoms' potentials in each slab's middle, and followed to the interface along any field there.", "check_against_measurements": {"summary": "The barriers were compared with published measurements on 249 pairs, whatever face was measured and with a pair's two barriers related by its measured gap, and were 0.45 eV off for electrons and 0.53 for holes (root mean square), with the largest misses on wide gaps. Their differences between two substrates under one metal beat predicting none, though for electrons only narrowly without the gaps of over 5 eV, but those between two metals on one substrate didn't: they were 0.44 eV off against 0.38, though 70% of those measured at 0.2 eV or more had the right sign. The works were compared with those of 62 pairs, mostly from liquid drops on ceramics or glass and then raised by 28% (the median by which the solid metals' calculated surface energies exceed their liquids' measured surface tensions), and were 0.76 J/m² too high on average, most of all on nitrides, SiC and diamond, and their differences were worse than predicting none (1.04 against 0.54 J/m²). The dipole is unchecked. Where two metals' barriers were calculated to differ by 0.65 eV or more, the measured difference was typically a third of that, so a ranking of metals is the calculation's, and may not hold in real contacts. The 25 electron barriers that were calculated at 0.6 eV or less, with 1.5 eV or more for holes, were 0.5 eV too low on average. About a fifth of the library was added after this comparison: most of its magnets, ordered alloys and semimetals, every crystal of over 24 atoms, and those with Pr, Nd or a noble gas. Eleven electron barriers with those metals, seven of them Cr's, were then 0.77 eV off, or 0.43 without Cr on BN, which was 2.2 eV too low. Three more were stopped unfinished.", "properties": {"electron barrier": {"bar": "missed, with an error in a change of substrate of 0.63 eV, against a bar of 0.40 and 1.31 for predicting no change", "least_change_taken_as_resolved": "0.65 eV"}, "hole barrier": {"bar": "missed, with an error in a change of substrate of 0.80 eV, against a bar of 0.40 and 1.71 for predicting no change", "least_change_taken_as_resolved": "0.8 eV"}}, "failed": {"a barrier's change between two metals on one substrate": "an error of 0.44 eV, against a bar of 0.40 and 0.38 for predicting no change", "work of separation": "an error in a change of 1.04 J/m², against a bar of 0.45 and 0.54 for predicting no change"}}, "warnings": ["InGaZnO₄ is a small ordered cell, which stands for a crystal whose mixed atoms are usually disordered. Its gap and band edges may differ from a random one's by a few tenths of an eV.", "Nothing tests how far the two crystals would react in time, or whether this interface could be grown. Other faces, endings or oxygen contents can give very different values."], "caution": "Some of these results are doubtful; see the notes after them.", "substrate": {"formula": "InGaZnO4", "space_group": "R3m", "lattice_lengths_A": [3.31, 3.31, 25.721], "face": "(11-20)", "cells_in_the_ending": 1, "outer_planes_before_relaxing": "InGaZnO₄, InGaZnO₄ at 1.7 Å", "on_the_relaxed_bare_face": "each element's outermost atom lies at a depth of 0.0 Å for O, 0.3 Å for In, 0.3 Å for Ga and 0.4 Å for Zn", "hse06_gap_eV": 2.99, "r2scan_rvv10_gap_without_spin_orbit_coupling_eV": 1.71, "spin_orbit_coupling_included": true, "bare_ionisation_energy_eV": 7.15, "bare_electron_affinity_eV": 4.16}, "film": {"formula": "TaC", "space_group": "Fm-3m", "lattice_lengths_A": [4.455, 4.455, 4.455], "face": "(100)", "cells_in_the_ending": 1, "outer_planes_before_relaxing": "TaC, TaC at 2.2 Å", "on_the_relaxed_bare_face": "each element's outermost atom lies at a depth of 0.0 Å for C and 0.2 Å for Ta", "note": "The lattice lengths are the unstrained crystal's, and the bare levels the strained film's.", "bare_work_function_eV": 3.59}, "fit": "10 cells of TaC(100) on 2 of InGaZnO₄(11-20), with [010] along [1-10-1], in 98.3 Å² and 274 atoms; the film is strained by +1.2% and −2.1% in the plane and +0.3% along its normal", "values": {"electron_barrier_eV": -0.08, "hole_barrier_eV": 3.07, "work_of_separation_J_per_m2": 1.81, "shortest_distance_across_A": 2.05, "interface_dipole_eV": -0.49}, "standard_errors": {"electron_barrier_eV": 0.2, "hole_barrier_eV": 0.2, "interface_dipole_eV": 0.2}, "definitions": {"electron_barrier_eV": "The substrate's conduction edge less the Fermi level.", "hole_barrier_eV": "The Fermi level less the substrate's valence edge.", "work_of_separation_J_per_m2": "The energy to part the interface into two relaxed slabs, with the film still strained.", "shortest_distance_across_A": "The shortest distance between an atom of the substrate and one of the film.", "interface_dipole_eV": "How far joining raises the film's levels against the substrate's, from where a common vacuum level puts them.", "standard_errors": "Rough allowances for tied endings, a field in a slab, charge in r²SCAN's bands or a semimetal's gap on the k-mesh. They aren't statistical, and leave out the method's own error."}, "search": ["the learned potential PET-MAD, with D3's dispersion, relaxed 32 placings, and has a work of separation of 1.82 J/m² for this one", "InGaZnO₄ ends, before relaxing and in one cell of its face, in InGaZnO₄, InGaZnO₄ at 1.7 Å", "TaC ends, before relaxing and in one cell of its face, in TaC, TaC at 2.2 Å"], "other_endings": [], "bonding": "shortest distance across 2.05 Å (Ta–O, the film's atom first); contacts within 1.17 times their covalent radii and 0.7 Å of both atoms' shortest: Ta–O 8.1 per nm² at 2.05–2.67 Å, C–Ga 1.0 per nm² at 2.10 Å, C–Zn 2.0 per nm² at 2.22–2.25 Å, C–In 1.0 per nm² at 2.53 Å, Ta–In 2.0 per nm² at 2.69–2.89 Å, Ta–Zn 1.0 per nm² at 2.85 Å", "structure": {"cell_A": [[1.911, 8.574, 0.0], [-11.466, 0.0, 0.0], [0.0, 0.0, 43.2]], "symbols": "Zn In Ga O O O O Zn In Ga O O O O Zn In Ga O O O O Zn In Ga O O O O Zn In Ga O O O O Zn In Ga O O O O Zn In Ga O O O O Zn In Ga O O O O Zn In Ga O O O O Zn In Ga O O O O Zn In Ga O O O O Zn In Ga O O O O Zn In Ga O O O O Zn In Ga O O O O Zn In Ga O O O O Zn In Ga O O O O Zn In Ga O O O O Zn In Ga O O O O Zn In Ga O O O O Zn In Ga O O O O Zn In Ga O O O O Zn In Ga O O O O Ta C Ta C Ta C Ta C Ta C Ta C Ta C Ta C Ta C Ta C Ta C Ta C Ta C Ta C Ta C Ta C Ta C Ta C Ta C Ta C Ta C Ta C Ta C Ta C Ta C Ta C Ta C Ta C Ta C Ta C Ta C Ta C Ta C Ta C Ta C Ta C Ta C Ta C Ta C Ta C Ta C Ta C Ta C Ta C Ta C Ta C Ta C Ta C Ta C Ta C Ta C Ta C Ta C Ta C Ta C Ta C Ta C Ta C Ta C Ta C", "substrate_atoms": 154, "positions_from_the_learned_potential_A": [[-11.1, 0.28, 6.93], [-3.8, 3.44, 6.82], [-2.1, 6.02, 6.83], [-3.95, 5.73, 6.7], [-1.9, 7.83, 6.59], [-1.84, 4.18, 6.56], [0.31, 2.14, 6.67], [-0.9, 8.57, 8.21], [-0.93, 3.05, 8.23], [0.92, 6.09, 8.31], [-0.96, 6.1, 8.38], [1.03, 8.07, 8.2], [-4.85, 4.14, 8.55], [-2.82, 2.0, 8.23], [-9.53, 8.55, 9.98], [-3.82, 2.96, 9.99], [-1.92, 6.05, 9.99], [-3.82, 6.18, 9.97], [-1.86, 8.07, 9.93], [-1.95, 4.1, 9.96], [-0.02, 1.94, 9.96], [-2.87, 0.01, 11.62], [-0.96, 3.03, 11.62], [0.96, 6.06, 11.62], [-0.96, 6.07, 11.62], [0.96, 8.02, 11.62], [-4.78, 4.11, 11.62], [-2.87, 1.97, 11.62], [-0.0, 0.01, 13.27], [-3.82, 3.03, 13.27], [-1.91, 6.06, 13.27], [-3.82, 6.07, 13.27], [-1.91, 8.02, 13.27], [-1.91, 4.11, 13.27], [0.0, 1.97, 13.27], [-2.87, 0.01, 14.93], [-0.96, 3.03, 14.93], [0.96, 6.06, 14.93], [-0.96, 6.07, 14.93], [0.96, 8.02, 14.93], [-4.78, 4.11, 14.93], [-2.87, 1.97, 14.93], [-0.0, 0.01, 16.58], [-3.82, 3.03, 16.58], [-1.91, 6.06, 16.58], [-3.82, 6.07, 16.58], [-1.91, 8.02, 16.58], [-1.91, 4.11, 16.58], [0.0, 1.97, 16.58], [-2.87, 0.01, 18.24], [-0.96, 3.03, 18.24], [0.96, 6.06, 18.24], [-0.96, 6.07, 18.24], [0.96, 8.02, 18.24], [-4.78, 4.11, 18.24], [-2.87, 1.97, 18.24], [-9.54, 8.57, 19.84], [-3.82, 3.05, 19.85], [-1.94, 6.05, 19.87], [-3.83, 6.15, 19.91], [-1.91, 8.04, 19.92], [-1.92, 4.1, 19.91], [-0.0, 1.95, 19.89], [-2.8, 0.07, 21.47], [-0.97, 2.95, 21.55], [0.9, 5.94, 21.45], [-0.98, 6.02, 21.52], [0.93, 7.93, 21.44], [-4.74, 4.23, 21.5], [-2.87, 2.03, 21.55], [1.7, 8.28, 23.14], [-3.73, 3.31, 23.08], [-1.77, 6.1, 23.22], [-3.66, 6.28, 23.22], [-1.5, 8.08, 23.28], [-1.81, 4.13, 23.28], [-0.11, 1.7, 23.24], [-5.37, 0.28, 6.93], [-9.53, 3.44, 6.82], [-7.84, 6.02, 6.83], [-9.68, 5.73, 6.7], [-7.63, 7.83, 6.59], [-7.58, 4.18, 6.56], [-5.42, 2.14, 6.67], [-6.64, 8.57, 8.21], [-6.66, 3.05, 8.23], [-4.81, 6.09, 8.31], [-6.7, 6.1, 8.38], [-4.71, 8.07, 8.2], [0.88, 4.14, 8.55], [-8.55, 2.0, 8.23], [-3.8, 8.55, 9.98], [-9.55, 2.96, 9.99], [-7.65, 6.05, 9.99], [-9.55, 6.18, 9.97], [-7.6, 8.07, 9.93], [-7.68, 4.1, 9.96], [-5.75, 1.94, 9.96], [-8.6, 0.01, 11.62], [-6.69, 3.03, 11.62], [-4.78, 6.06, 11.62], [-6.69, 6.07, 11.62], [-4.78, 8.02, 11.62], [-10.51, 4.11, 11.62], [-8.6, 1.97, 11.62], [-5.73, 0.01, 13.27], [-9.55, 3.03, 13.27], [-7.64, 6.06, 13.27], [-9.55, 6.07, 13.27], [-7.64, 8.02, 13.27], [-7.64, 4.11, 13.27], [-5.73, 1.97, 13.27], [-8.6, 0.01, 14.93], [-6.69, 3.03, 14.93], [-4.78, 6.06, 14.93], [-6.69, 6.07, 14.93], [-4.78, 8.02, 14.93], [-10.51, 4.11, 14.93], [-8.6, 1.97, 14.93], [-5.73, 0.01, 16.58], [-9.55, 3.03, 16.58], [-7.64, 6.06, 16.58], [-9.55, 6.07, 16.58], [-7.64, 8.02, 16.58], [-7.64, 4.11, 16.58], [-5.73, 1.97, 16.58], [-8.6, 0.01, 18.24], [-6.69, 3.03, 18.24], [-4.78, 6.06, 18.24], [-6.69, 6.07, 18.24], [-4.78, 8.02, 18.24], [-10.51, 4.11, 18.24], [-8.6, 1.97, 18.24], [-5.74, 0.01, 19.87], [-9.52, 3.01, 19.85], [-7.63, 6.05, 19.85], [-9.53, 6.0, 19.87], [-7.65, 8.06, 19.9], [-7.6, 4.09, 20.01], [-5.71, 1.99, 19.95], [-6.69, 8.5, 21.59], [-6.6, 3.01, 21.67], [-4.75, 6.16, 21.61], [-6.68, 6.24, 21.47], [-4.72, 8.12, 21.65], [0.88, 3.97, 21.45], [-8.49, 1.92, 21.55], [-5.44, 0.02, 23.15], [-9.65, 2.9, 23.06], [-7.84, 5.93, 22.98], [-9.72, 5.82, 23.08], [-7.82, 7.77, 23.32], [-6.78, 4.49, 23.39], [-5.36, 1.99, 23.23], [-1.52, 6.12, 36.41], [-1.05, 8.26, 36.64], [0.67, 5.68, 34.27], [-1.53, 6.11, 34.35], [-1.53, 6.11, 32.1], [-2.0, 3.97, 32.1], [0.66, 5.7, 29.81], [-1.53, 6.11, 29.86], [-1.53, 6.13, 27.59], [0.69, 5.72, 27.57], [0.81, 5.72, 25.47], [-1.48, 6.11, 25.28], [-5.16, 0.11, 36.41], [-4.68, 2.26, 36.64], [-1.05, 8.26, 34.27], [-5.16, 0.11, 34.35], [-5.16, 0.11, 32.1], [-3.72, 6.54, 32.1], [-1.05, 8.26, 29.8], [-5.16, 0.1, 29.89], [-5.11, 0.04, 27.67], [-1.04, 8.25, 27.54], [-1.05, 8.31, 25.34], [-5.24, 0.04, 25.35], [-2.48, 1.83, 36.41], [-2.0, 3.97, 36.64], [-0.29, 1.4, 34.27], [-2.48, 1.83, 34.35], [-2.48, 1.83, 32.1], [-1.05, 8.26, 32.1], [-0.3, 1.4, 29.84], [-2.49, 1.83, 29.87], [-2.48, 1.82, 27.61], [-0.3, 1.44, 27.58], [-0.3, 1.49, 25.34], [-2.52, 1.85, 25.25], [-4.2, 4.4, 36.41], [-3.72, 6.54, 36.64], [-2.01, 3.97, 34.27], [-4.2, 4.4, 34.35], [-4.2, 4.4, 32.1], [-4.68, 2.25, 32.1], [-2.01, 3.97, 29.81], [-4.21, 4.39, 29.88], [-4.21, 4.35, 27.63], [-2.01, 3.98, 27.61], [-1.91, 3.96, 25.47], [-4.23, 4.31, 25.28], [-5.92, 6.97, 36.41], [-7.35, 0.54, 36.64], [-3.73, 6.54, 34.27], [-5.92, 6.97, 34.35], [-5.92, 6.97, 32.1], [-6.4, 4.83, 32.1], [-3.72, 6.53, 29.81], [-5.92, 6.97, 29.9], [-5.92, 6.89, 27.69], [-3.73, 6.5, 27.57], [-3.86, 6.47, 25.41], [-5.93, 6.95, 25.35], [-9.55, 0.97, 36.41], [-9.07, 3.11, 36.64], [-7.36, 0.54, 34.27], [-9.55, 0.97, 34.35], [-9.55, 0.97, 32.1], [-8.12, 7.4, 32.1], [-7.35, 0.53, 29.87], [-9.56, 0.97, 29.92], [-9.64, 0.99, 27.73], [-7.37, 0.52, 27.69], [-7.39, 0.53, 25.67], [-9.53, 1.03, 25.46], [-6.88, 2.69, 36.41], [-6.4, 4.83, 36.64], [-4.68, 2.25, 34.27], [-6.88, 2.68, 34.35], [-6.88, 2.68, 32.1], [-7.36, 0.54, 32.1], [-4.67, 2.24, 29.83], [-6.88, 2.68, 29.94], [-6.88, 2.71, 27.76], [-4.71, 2.2, 27.62], [-4.82, 2.18, 25.51], [-6.94, 2.63, 25.51], [-8.6, 5.26, 36.41], [-8.12, 7.4, 36.64], [-6.4, 4.83, 34.27], [-8.6, 5.26, 34.35], [-8.6, 5.26, 32.1], [-9.08, 3.11, 32.1], [-6.4, 4.83, 29.87], [-8.6, 5.27, 29.92], [-8.55, 5.29, 27.72], [-6.39, 4.8, 27.62], [-6.44, 4.76, 25.39], [-8.54, 5.3, 25.46], [1.15, 7.83, 36.41], [-0.28, 1.4, 36.64], [-8.12, 7.4, 34.27], [1.15, 7.83, 34.35], [1.15, 7.83, 32.1], [0.67, 5.68, 32.1], [-8.13, 7.41, 29.84], [1.15, 7.84, 29.86], [1.14, 7.9, 27.61], [-8.12, 7.43, 27.64], [-8.03, 7.51, 25.48], [1.16, 7.89, 25.22], [0.2, 3.54, 36.41], [0.67, 5.69, 36.64], [-9.08, 3.11, 34.27], [0.19, 3.54, 34.35], [0.19, 3.54, 32.1], [-0.28, 1.4, 32.1], [-9.09, 3.12, 29.9], [0.18, 3.55, 29.9], [0.17, 3.56, 27.69], [-9.09, 3.13, 27.75], [-9.05, 3.12, 25.68], [0.24, 3.61, 25.41]], "relaxed_positions_A": [[-11.1, 0.28, 6.93], [-3.8, 3.44, 6.82], [-2.1, 6.02, 6.83], [-3.95, 5.73, 6.7], [-1.9, 7.83, 6.59], [-1.84, 4.18, 6.56], [0.31, 2.14, 6.67], [-0.9, 8.57, 8.21], [-0.93, 3.05, 8.23], [0.92, 6.09, 8.31], [-0.96, 6.1, 8.38], [1.03, 8.07, 8.2], [-4.85, 4.14, 8.55], [-2.82, 2.0, 8.23], [-9.53, 8.55, 9.98], [-3.82, 2.96, 9.99], [-1.92, 6.05, 9.99], [-3.82, 6.18, 9.97], [-1.86, 8.07, 9.93], [-1.95, 4.1, 9.96], [-0.02, 1.94, 9.96], [-2.87, 0.01, 11.62], [-0.96, 3.03, 11.62], [0.96, 6.06, 11.62], [-0.96, 6.07, 11.62], [0.96, 8.02, 11.62], [-4.78, 4.11, 11.62], [-2.87, 1.97, 11.62], [0.0, 0.01, 13.27], [-3.82, 3.03, 13.27], [-1.91, 6.06, 13.27], [-3.82, 6.07, 13.27], [-1.91, 8.02, 13.27], [-1.91, 4.11, 13.27], [0.0, 1.97, 13.27], [-2.87, 0.01, 14.93], [-0.96, 3.03, 14.93], [0.96, 6.06, 14.93], [-0.96, 6.07, 14.93], [0.96, 8.02, 14.93], [-4.78, 4.11, 14.93], [-2.87, 1.97, 14.93], [0.0, 0.01, 16.58], [-3.82, 3.03, 16.58], [-1.91, 6.06, 16.58], [-3.82, 6.07, 16.58], [-1.91, 8.02, 16.58], [-1.91, 4.11, 16.58], [0.0, 1.97, 16.58], [-2.87, 0.01, 18.24], [-0.96, 3.03, 18.24], [0.96, 6.06, 18.24], [-0.96, 6.07, 18.24], [0.96, 8.02, 18.24], [-4.78, 4.11, 18.24], [-2.87, 1.97, 18.24], [-9.54, 8.58, 19.86], [-3.82, 3.05, 19.86], [-1.94, 6.05, 19.88], [-3.83, 6.15, 19.9], [-1.91, 8.04, 19.91], [-1.92, 4.1, 19.9], [-0.01, 1.95, 19.88], [-2.8, 0.06, 21.48], [-0.97, 2.93, 21.59], [0.89, 5.94, 21.44], [-0.99, 6.02, 21.52], [0.94, 7.94, 21.44], [-4.73, 4.23, 21.5], [-2.87, 2.02, 21.55], [1.71, 8.24, 23.17], [-3.75, 3.3, 23.09], [-1.76, 6.09, 23.25], [-3.66, 6.31, 23.23], [-1.48, 8.06, 23.29], [-1.82, 4.13, 23.28], [-0.09, 1.67, 23.25], [-5.37, 0.28, 6.93], [-9.53, 3.44, 6.82], [-7.84, 6.02, 6.83], [-9.68, 5.73, 6.7], [-7.63, 7.83, 6.59], [-7.58, 4.18, 6.56], [-5.42, 2.14, 6.67], [-6.64, 8.57, 8.21], [-6.66, 3.05, 8.23], [-4.81, 6.09, 8.31], [-6.7, 6.1, 8.38], [-4.71, 8.07, 8.2], [0.88, 4.14, 8.55], [-8.55, 2.0, 8.23], [-3.8, 8.55, 9.98], [-9.55, 2.96, 9.99], [-7.65, 6.05, 9.99], [-9.55, 6.18, 9.97], [-7.6, 8.07, 9.93], [-7.68, 4.1, 9.96], [-5.75, 1.94, 9.96], [-8.6, 0.01, 11.62], [-6.69, 3.03, 11.62], [-4.78, 6.06, 11.62], [-6.69, 6.07, 11.62], [-4.78, 8.02, 11.62], [-10.51, 4.11, 11.62], [-8.6, 1.97, 11.62], [-5.73, 0.01, 13.27], [-9.55, 3.03, 13.27], [-7.64, 6.06, 13.27], [-9.55, 6.07, 13.27], [-7.64, 8.02, 13.27], [-7.64, 4.11, 13.27], [-5.73, 1.97, 13.27], [-8.6, 0.01, 14.93], [-6.69, 3.03, 14.93], [-4.78, 6.06, 14.93], [-6.69, 6.07, 14.93], [-4.78, 8.02, 14.93], [-10.51, 4.11, 14.93], [-8.6, 1.97, 14.93], [-5.73, 0.01, 16.58], [-9.55, 3.03, 16.58], [-7.64, 6.06, 16.58], [-9.55, 6.07, 16.58], [-7.64, 8.02, 16.58], [-7.64, 4.11, 16.58], [-5.73, 1.97, 16.58], [-8.6, 0.01, 18.24], [-6.69, 3.03, 18.24], [-4.78, 6.06, 18.24], [-6.69, 6.07, 18.24], [-4.78, 8.02, 18.24], [-10.51, 4.11, 18.24], [-8.6, 1.97, 18.24], [-5.74, 0.03, 19.89], [-9.53, 3.0, 19.85], [-7.64, 6.05, 19.85], [-9.54, 6.01, 19.86], [-7.66, 8.05, 19.88], [-7.61, 4.09, 20.0], [-5.71, 2.0, 19.94], [-6.69, 8.48, 21.6], [-6.6, 3.01, 21.69], [-4.74, 6.15, 21.62], [-6.66, 6.25, 21.44], [-4.71, 8.11, 21.65], [0.88, 3.96, 21.45], [-8.5, 1.89, 21.49], [-5.4, 0.02, 23.16], [-9.64, 2.86, 23.04], [-7.82, 5.93, 22.96], [-9.68, 5.85, 23.05], [-7.8, 7.76, 23.32], [-6.72, 4.54, 23.4], [-5.37, 1.98, 23.2], [-1.53, 6.12, 36.46], [-1.05, 8.26, 36.69], [0.67, 5.69, 34.32], [-1.53, 6.12, 34.4], [-1.53, 6.12, 32.15], [-2.01, 3.97, 32.15], [0.67, 5.7, 29.84], [-1.53, 6.12, 29.9], [-1.53, 6.12, 27.61], [0.68, 5.71, 27.63], [0.8, 5.7, 25.52], [-1.5, 6.1, 25.33], [-5.16, 0.12, 36.46], [-4.68, 2.26, 36.69], [-1.05, 8.26, 34.32], [-5.16, 0.11, 34.4], [-5.16, 0.11, 32.15], [-3.73, 6.54, 32.15], [-1.06, 8.26, 29.84], [-5.16, 0.11, 29.92], [-5.12, 0.06, 27.67], [-1.05, 8.25, 27.59], [-1.07, 8.31, 25.37], [-5.24, 0.08, 25.4], [-2.48, 1.83, 36.46], [-2.01, 3.97, 36.69], [-0.29, 1.4, 34.32], [-2.49, 1.83, 34.4], [-2.49, 1.83, 32.15], [-1.05, 8.26, 32.15], [-0.29, 1.4, 29.88], [-2.49, 1.83, 29.91], [-2.46, 1.82, 27.64], [-0.3, 1.42, 27.63], [-0.26, 1.46, 25.38], [-2.51, 1.83, 25.31], [-4.2, 4.4, 36.46], [-3.73, 6.55, 36.69], [-2.01, 3.97, 34.32], [-4.21, 4.4, 34.4], [-4.21, 4.4, 32.15], [-4.68, 2.26, 32.15], [-2.01, 3.97, 29.85], [-4.2, 4.39, 29.91], [-4.23, 4.39, 27.66], [-2.01, 3.98, 27.65], [-1.92, 3.94, 25.5], [-4.23, 4.33, 25.34], [-5.92, 6.98, 36.46], [-7.36, 0.54, 36.69], [-3.73, 6.54, 34.32], [-5.93, 6.97, 34.4], [-5.93, 6.97, 32.15], [-6.4, 4.83, 32.15], [-3.72, 6.54, 29.85], [-5.92, 6.97, 29.94], [-5.91, 6.9, 27.71], [-3.72, 6.52, 27.63], [-3.84, 6.48, 25.45], [-5.93, 6.96, 25.41], [-9.55, 0.97, 36.46], [-9.08, 3.12, 36.69], [-7.36, 0.54, 34.32], [-9.56, 0.97, 34.4], [-9.56, 0.97, 32.15], [-8.12, 7.4, 32.15], [-7.36, 0.53, 29.88], [-9.56, 0.97, 29.95], [-9.62, 0.98, 27.74], [-7.36, 0.53, 27.7], [-7.39, 0.55, 25.66], [-9.54, 1.01, 25.5], [-6.88, 2.69, 36.46], [-6.4, 4.83, 36.69], [-4.68, 2.26, 34.32], [-6.88, 2.69, 34.4], [-6.88, 2.69, 32.15], [-7.36, 0.54, 32.15], [-4.69, 2.25, 29.87], [-6.88, 2.68, 29.96], [-6.89, 2.74, 27.75], [-4.69, 2.23, 27.67], [-4.81, 2.21, 25.55], [-6.92, 2.65, 25.53], [-8.6, 5.26, 36.46], [-8.12, 7.4, 36.69], [-6.4, 4.83, 34.32], [-8.6, 5.26, 34.4], [-8.6, 5.26, 32.15], [-9.08, 3.12, 32.15], [-6.4, 4.83, 29.9], [-8.6, 5.27, 29.95], [-8.55, 5.28, 27.72], [-6.4, 4.82, 27.66], [-6.46, 4.77, 25.41], [-8.57, 5.28, 25.49], [1.15, 7.83, 36.46], [-0.29, 1.4, 36.69], [-8.12, 7.4, 34.32], [1.14, 7.83, 34.4], [1.15, 7.83, 32.15], [0.67, 5.69, 32.15], [-8.12, 7.41, 29.88], [1.15, 7.84, 29.9], [1.12, 7.88, 27.64], [-8.12, 7.42, 27.68], [-8.03, 7.48, 25.51], [1.16, 7.86, 25.29], [0.19, 3.55, 36.46], [0.67, 5.69, 36.69], [-9.08, 3.11, 34.32], [0.19, 3.54, 34.4], [0.19, 3.54, 32.15], [-0.29, 1.4, 32.15], [-9.08, 3.12, 29.91], [0.19, 3.55, 29.94], [0.19, 3.54, 27.69], [-9.08, 3.13, 27.76], [-9.05, 3.1, 25.66], [0.23, 3.59, 25.46]], "largest_force_eV_per_A": 0.041}, "notes_on_the_results": {"known_limit": "Against measurements of liquid metals on crystals with a gap, this method's works of separation did worse than predicting no change. They are those of ideal, clean faces, and can be many times the measured ones, above all on diamond, SiC and nitrides. Our DFT code often warns that a k-mesh, which is shifted off Γ, lacks the crystal's symmetry. For 107 bulk crystals with that warning, the HSE06 gaps were within 0.1 eV of VASP's. Its effect on the slabs is untested. ", "warnings": ["The Fermi level has reached r²SCAN's own conduction band, whose carriers hold it back, so the barriers are less sure. The edges are read just behind the relaxed atoms.", "A negative barrier's size isn't reliable, since the edges were corrected after the charge had settled, and the k-mesh misses the band's extremum. It means that there is little or no barrier, and that the other is about the gap."]}, "run_times": ["structure search with the learned potential PET-MAD and D3 (274 atoms): 565 s on 16 vCPUs (AMD EPYC).", "r²SCAN+rVV10 potentials and edges of a bulk crystal in our DFT code (7 atoms): 7 s on 16 vCPUs (AMD EPYC).", "HSE06 band edges of a bulk crystal in our DFT code (7 atoms): 10 s on 16 vCPUs (AMD EPYC).", "r²SCAN+rVV10 relaxation of a slab in our DFT code, 3 runs (120 to 274 atoms): 102 to 1,022 s each on 16 vCPUs (AMD EPYC, Intel Xeon).", "r²SCAN+rVV10 single point of a slab in our DFT code (274 atoms): 465 s on 60 vCPUs (AMD EPYC).", "r²SCAN+rVV10 single point of a slab in our DFT code, 2 runs (120 to 154 atoms): 44 to 170 s each on 16 vCPUs (AMD EPYC)."]}